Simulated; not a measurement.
{"material": "Pnma SrRuO₃(101) on F-43m BN(100)", "family": "metals on semiconductors and insulators", "design": {"substrate": "BN F-43m", "film": "SrRuO3", "fit": 1}, "method": "One abrupt interface between two stoichiometric slabs in vacuum, at 0 K, with the film strained to the substrate. Indices are on the axes of each space group's standard setting. Each crystal was relaxed beforehand in r²SCAN+rVV10 in VASP. The learned potential PET-MAD ranked its faces and endings, and with D3 chose the arrangement, and but for magnetic metals and some other magnets set the film's thinning and inner displacements and each slab's far face, which DFT holds as they are. r²SCAN+rVV10 in our DFT code (PAW, 480 eV, dipole correction) relaxed up to 6 Å on each side of the interface, and the same atoms of each slab alone, for up to three pairs of endings. The values are those of the pair with the highest work of separation less the cost of its two cuts, which is the potential's less what the bare slabs gain in DFT. Band edges are those of the unstrained bulk crystals in HSE06, plus any spin–orbit shift from r²SCAN in VASP, lined up by the atoms' potentials in each slab's middle, and followed to the interface along any field there.", "check_against_measurements": {"summary": "The barriers were compared with published measurements on 249 pairs, whatever face was measured and with a pair's two barriers related by its measured gap, and were 0.45 eV off for electrons and 0.53 for holes (root mean square), with the largest misses on wide gaps. Their differences between two substrates under one metal beat predicting none, though for electrons only narrowly without the gaps of over 5 eV, but those between two metals on one substrate didn't: they were 0.44 eV off against 0.38, though 70% of those measured at 0.2 eV or more had the right sign. The works were compared with those of 62 pairs, mostly from liquid drops on ceramics or glass and then raised by 28% (the median by which the solid metals' calculated surface energies exceed their liquids' measured surface tensions), and were 0.76 J/m² too high on average, most of all on nitrides, SiC and diamond, and their differences were worse than predicting none (1.04 against 0.54 J/m²). The dipole is unchecked. Where two metals' barriers were calculated to differ by 0.65 eV or more, the measured difference was typically a third of that, so a ranking of metals is the calculation's, and may not hold in real contacts. The 25 electron barriers that were calculated at 0.6 eV or less, with 1.5 eV or more for holes, were 0.5 eV too low on average. About a fifth of the library was added after this comparison: most of its magnets, ordered alloys and semimetals, every crystal of over 24 atoms, and those with Pr, Nd or a noble gas. Eleven electron barriers with those metals, seven of them Cr's, were then 0.77 eV off, or 0.43 without Cr on BN, which was 2.2 eV too low. Three more were stopped unfinished.", "properties": {"electron barrier": {"bar": "missed, with an error in a change of substrate of 0.63 eV, against a bar of 0.40 and 1.31 for predicting no change", "least_change_taken_as_resolved": "0.65 eV"}, "hole barrier": {"bar": "missed, with an error in a change of substrate of 0.80 eV, against a bar of 0.40 and 1.71 for predicting no change", "least_change_taken_as_resolved": "0.8 eV"}}, "failed": {"a barrier's change between two metals on one substrate": "an error of 0.44 eV, against a bar of 0.40 and 0.38 for predicting no change", "work of separation": "an error in a change of 1.04 J/m², against a bar of 0.45 and 0.54 for predicting no change"}}, "known_limit": "Against measurements of liquid metals on crystals with a gap, this method's works of separation did worse than predicting no change. They are those of ideal, clean faces, and can be many times the measured ones, above all on diamond, SiC and nitrides. Our DFT code often warns that a k-mesh, which is shifted off Γ, lacks the crystal's symmetry. For 107 bulk crystals with that warning, the HSE06 gaps were within 0.1 eV of VASP's. Its effect on the slabs is untested.", "warnings": ["Nothing tests how far the two crystals would react in time, or whether this interface could be grown. Other faces, endings or oxygen contents can give very different values."], "caution": "Some of these results are doubtful; see the notes after them.", "substrate": {"formula": "BN", "space_group": "F-43m", "lattice_lengths_A": [3.611, 3.611, 3.611], "face": "(100)", "cells_in_the_ending": 2, "outer_planes_before_relaxing": "B, N₂ at 0.9 Å, B₂ at 1.8 Å, N₂ at 2.7 Å", "on_the_relaxed_bare_face": "each element's outermost atom lies at a depth of 0.0 Å for B and 0.4 Å for N", "hse06_gap_eV": 5.79, "r2scan_rvv10_gap_without_spin_orbit_coupling_eV": 4.96, "spin_orbit_coupling_included": false, "bare_ionisation_energy_eV": 6.29, "bare_electron_affinity_eV": 0.5}, "film": {"formula": "SrRuO3", "space_group": "Pnma", "lattice_lengths_A": [5.531, 7.848, 5.568], "face": "(101)", "cells_in_the_ending": 1, "outer_planes_before_relaxing": "Ru₄O₄, O₄ at 0.5 Å, Sr₄O₄ at 2.2 Å", "on_the_relaxed_bare_face": "each element's outermost atom lies at a depth of 0.0 Å for O, 0.2 Å for Ru and 1.9 Å for Sr", "note": "The lattice lengths are the unstrained crystal's, and the bare levels the strained film's.", "bare_work_function_eV": 4.92}, "fit": "1 cell of SrRuO₃(101) on 10 of BN(100), with [10-1] along [02-1], in 65.2 Å² and 220 atoms; the film is strained by +2.9% and +2.9% in the plane and −3.1% along its normal", "values": {"electron_barrier_eV": 4.43, "hole_barrier_eV": 1.37, "work_of_separation_J_per_m2": 3.7, "shortest_distance_across_A": 1.36, "interface_dipole_eV": -0.01}, "standard_errors": {}, "definitions": {"electron_barrier_eV": "The substrate's conduction edge less the Fermi level.", "hole_barrier_eV": "The Fermi level less the substrate's valence edge.", "work_of_separation_J_per_m2": "The energy to part the interface into two relaxed slabs, with the film still strained.", "shortest_distance_across_A": "The shortest distance between an atom of the substrate and one of the film.", "interface_dipole_eV": "How far joining raises the film's levels against the substrate's, from where a common vacuum level puts them."}, "search": ["the learned potential PET-MAD, with D3's dispersion, relaxed 64 placings of 4 pairs of endings, and has a work of separation of 2.91 J/m² for this one", "BN(100) is made neutral by a partly filled outer plane, and ends, before relaxing and in 2 cells of its face, in B, N₂ at 0.9 Å, B₂ at 1.8 Å, N₂ at 2.7 Å", "SrRuO₃ ends, before relaxing and in one cell of its face, in Ru₄O₄, O₄ at 0.5 Å, Sr₄O₄ at 2.2 Å", "in the search, ferromagnetic SrRuO₃ kept its bulk's structure throughout"], "other_endings": ["in the same DFT with SrRuO₃ ending in Sr₄O₄, Ru₄O₄ at 2.0 Å, O₄ at 2.3 Å, which ranks 1.55 J/m² behind: electron barrier 4.32 eV, hole barrier 1.47 eV, dipole −2.41 eV and work of separation 2.10 J/m², with a bare work function of 2.41 eV for SrRuO₃ and O–B nearest across (its joined cell's furthest atom, of B, moved 0.70 Å)"], "bonding": "shortest distance across 1.36 Å (O–B, the film's atom first); contacts within 1.17 times their covalent radii and 0.7 Å of both atoms' shortest: O–B 7.7 per nm² at 1.36–1.39 Å, Ru–N 4.6 per nm² at 2.13–2.52 Å", "structure": {"cell_A": [[-2.553, 7.659, 0.0], [-7.659, -2.553, 0.0], [0.0, 0.0, 38.4]], "symbols": "B N N B B N N B B N N B B N N B B N N B B N N B B N N B B N N B B N N B B N N B B N N B B N N B B N N B B N N B B N N B B N N B B N N B B N N B B N N B B N N B B N N B B N N B B N N B B N N B B N N B B N N B B N N B B N N B B N N B B N N B B N N B B N N B B N N B B N N B B N N B B N N B B N N B B N N B B N N B B N N B Sr Sr O O O O Sr Sr O O O O Ru Ru Ru Ru O O O O Sr Sr O O O O Sr Sr O O O O Ru Ru Ru Ru O O O O Sr Sr O O O O Sr Sr O O O O Ru Ru Ru Ru O O O O", "substrate_atoms": 160, "positions_from_the_learned_potential_A": [[-5.11, 0.0, 6.81], [-5.11, 3.84, 7.19], [-5.11, 1.27, 7.19], [-6.38, 3.83, 8.1], [-6.38, 1.28, 8.1], [-6.37, 2.55, 9.0], [-3.84, 2.55, 9.0], [-5.11, 0.0, 9.91], [-5.11, 2.55, 9.91], [-5.11, 3.83, 10.8], [-5.11, 1.28, 10.8], [-6.38, 3.83, 11.7], [-6.38, 1.28, 11.7], [-6.38, 2.55, 12.61], [-3.83, 2.55, 12.61], [-5.11, 0.0, 13.51], [-5.11, 2.55, 13.51], [-5.11, 3.83, 14.41], [-5.11, 1.28, 14.41], [-3.83, 1.28, 15.31], [-6.38, 1.28, 15.31], [-6.38, 2.55, 16.22], [-3.83, 2.55, 16.22], [-5.09, -0.02, 17.14], [-5.11, 2.54, 17.11], [-5.12, 3.85, 17.96], [-5.09, 1.24, 18.0], [-3.79, 1.29, 18.92], [-6.39, 1.27, 18.91], [-6.28, 2.52, 19.71], [-3.85, 2.58, 19.66], [-5.05, 2.49, 20.48], [-7.66, 2.55, 6.81], [-5.11, -1.27, 7.19], [-7.66, 3.82, 7.19], [-6.38, -1.28, 8.1], [-8.93, 3.83, 8.1], [-8.92, 5.11, 9.0], [-6.4, 5.11, 9.0], [-7.66, 2.55, 9.91], [-7.66, 5.11, 9.91], [-5.11, -1.28, 10.8], [-7.66, 3.83, 10.8], [-6.38, -1.28, 11.7], [-8.94, 3.83, 11.7], [-8.94, 5.11, 12.61], [-6.38, 5.11, 12.61], [-7.66, 2.55, 13.51], [-7.66, 5.11, 13.51], [-5.11, -1.28, 14.41], [-7.66, 3.83, 14.41], [-6.38, 3.83, 15.31], [-8.94, 3.83, 15.31], [-8.94, 5.11, 16.22], [-6.38, 5.11, 16.22], [-7.67, 2.56, 17.12], [-7.66, 5.1, 17.16], [-5.08, -1.26, 18.09], [-7.68, 3.8, 18.03], [-6.37, 3.78, 18.91], [-8.99, 3.82, 19.02], [-8.75, 5.04, 19.9], [-6.39, 5.01, 19.87], [-7.55, 4.64, 20.67], [-0.0, 0.0, 6.81], [-7.66, 1.29, 7.19], [-7.66, -1.28, 7.19], [-1.28, 3.83, 8.1], [-1.28, 1.28, 8.1], [-1.26, 2.55, 9.0], [-6.4, -0.0, 9.0], [-10.21, 5.11, 9.91], [-7.66, 0.0, 9.91], [-7.66, 1.28, 10.8], [-7.66, -1.28, 10.8], [-1.28, 3.83, 11.7], [-1.28, 1.28, 11.7], [-1.28, 2.55, 12.61], [-6.38, 0.0, 12.61], [-7.66, -2.55, 13.51], [-7.66, 0.0, 13.51], [-7.66, 1.28, 14.41], [-7.66, -1.28, 14.41], [-6.38, -1.28, 15.31], [-1.28, 1.28, 15.31], [-1.28, 2.55, 16.22], [-6.38, 0.0, 16.22], [-10.2, 5.11, 17.12], [-7.65, 0.0, 17.13], [-7.68, 1.31, 17.99], [-7.62, -1.3, 18.0], [-6.35, -1.28, 19.06], [-1.24, 1.29, 18.87], [-1.28, 2.57, 19.65], [-6.55, 0.05, 19.81], [-7.83, 0.3, 20.53], [-2.56, 2.55, 6.81], [-2.55, 6.39, 7.19], [-2.55, 3.82, 7.19], [-3.83, 6.38, 8.1], [-3.83, 3.83, 8.1], [-3.82, 5.11, 9.0], [-8.95, 2.55, 9.0], [-2.55, 2.55, 9.91], [-2.55, 5.11, 9.91], [-2.55, 6.38, 10.8], [-2.55, 3.83, 10.8], [-3.83, 6.38, 11.7], [-3.83, 3.83, 11.7], [-3.83, 5.11, 12.61], [-8.94, 2.55, 12.61], [-2.55, 2.55, 13.51], [-2.55, 5.11, 13.51], [-2.55, 6.38, 14.41], [-2.55, 3.83, 14.41], [-1.28, 3.83, 15.31], [-3.83, 3.83, 15.31], [-3.83, 5.11, 16.22], [-8.94, 2.55, 16.22], [-2.55, 2.56, 17.1], [-2.55, 5.12, 17.11], [-2.55, 6.39, 18.02], [-2.58, 3.85, 17.96], [-1.35, 3.85, 18.91], [-3.85, 3.84, 18.86], [-3.9, 5.09, 19.77], [-9.16, 2.53, 19.9], [-2.91, 4.91, 20.73], [-5.11, 5.11, 6.81], [-2.55, 1.29, 7.19], [-5.11, 6.38, 7.19], [-3.83, 1.28, 8.1], [-3.83, -1.28, 8.1], [-3.82, -0.0, 9.0], [-1.29, -0.0, 9.0], [-5.11, 5.11, 9.91], [-2.55, 0.0, 9.91], [-2.55, 1.28, 10.8], [-5.11, 6.38, 10.8], [-3.83, 1.28, 11.7], [-3.83, -1.28, 11.7], [-3.83, 0.0, 12.61], [-1.28, 0.0, 12.61], [-5.11, 5.11, 13.51], [-2.55, 0.0, 13.51], [-2.55, 1.28, 14.41], [-5.11, 6.38, 14.41], [-3.83, 6.38, 15.31], [-3.83, -1.28, 15.31], [-3.83, 0.0, 16.22], [-1.28, 0.0, 16.22], [-5.11, 5.11, 17.11], [-2.56, -0.0, 17.12], [-2.54, 1.28, 17.97], [-5.11, 6.38, 18.04], [-3.83, 6.4, 18.94], [-6.34, 6.37, 19.05], [-3.66, 0.06, 19.92], [-1.21, 0.03, 19.75], [-2.31, 0.32, 20.56], [-2.71, 2.78, 31.59], [-4.0, 6.63, 31.57], [-3.82, 0.45, 31.49], [-8.09, -0.97, 31.49], [-5.39, 3.69, 31.49], [-8.78, 2.56, 31.49], [-7.76, 5.16, 31.42], [-6.5, 1.36, 31.4], [-5.82, -0.67, 29.82], [-5.67, 5.98, 29.81], [-9.94, 4.56, 29.81], [-3.26, 4.41, 29.79], [-7.8, -1.11, 29.59], [-9.08, 2.72, 29.59], [-5.25, 4.0, 29.59], [-3.97, 0.17, 29.59], [-7.24, 3.58, 29.4], [-4.83, 2.01, 29.37], [-8.22, 0.88, 29.37], [-2.12, 1.0, 29.37], [-4.0, 6.63, 27.79], [-2.73, 2.83, 27.77], [-5.11, 4.3, 27.69], [-9.38, 2.88, 27.69], [-4.12, -0.12, 27.69], [-7.51, -1.25, 27.69], [-6.5, 1.36, 27.62], [-7.78, 5.21, 27.6], [-7.1, 3.18, 26.02], [-4.4, 2.18, 26.01], [-8.67, 0.76, 26.01], [-1.99, 0.6, 25.99], [-9.09, 2.74, 25.79], [-7.81, -1.09, 25.79], [-3.98, 0.19, 25.79], [-5.26, 4.02, 25.79], [-5.97, -0.22, 25.6], [-6.11, 5.86, 25.57], [-9.5, 4.73, 25.57], [-3.41, 4.86, 25.57], [-2.73, 2.83, 23.99], [-4.02, 6.68, 23.96], [-3.84, 0.5, 23.89], [-8.11, -0.92, 23.89], [-5.41, 3.74, 23.89], [-8.8, 2.61, 23.89], [-7.78, 5.21, 23.82], [-6.51, 1.41, 23.8], [-5.84, -0.62, 22.22], [-5.68, 6.03, 22.21], [-9.95, 4.61, 22.21], [-3.27, 4.46, 22.19], [-7.82, -1.06, 21.99], [-9.09, 2.77, 21.99], [-5.26, 4.05, 21.99], [-3.99, 0.22, 21.99], [-7.26, 3.63, 21.8], [-4.85, 2.06, 21.77], [-8.24, 0.93, 21.77], [-2.14, 1.05, 21.77]], "relaxed_positions_A": [[-5.11, 0.0, 6.81], [-5.11, 3.84, 7.19], [-5.11, 1.27, 7.19], [-6.38, 3.83, 8.1], [-6.38, 1.28, 8.1], [-6.37, 2.55, 9.0], [-3.84, 2.55, 9.0], [-5.11, 0.0, 9.91], [-5.11, 2.55, 9.91], [-5.11, 3.83, 10.8], [-5.11, 1.28, 10.8], [-6.38, 3.83, 11.7], [-6.38, 1.28, 11.7], [-6.38, 2.55, 12.61], [-3.83, 2.55, 12.61], [-5.11, 0.0, 13.51], [-5.11, 2.55, 13.51], [-5.11, 3.83, 14.41], [-5.11, 1.28, 14.41], [-3.83, 1.28, 15.31], [-6.38, 1.28, 15.31], [-6.38, 2.55, 16.22], [-3.83, 2.55, 16.22], [-5.1, -0.01, 17.13], [-5.11, 2.54, 17.11], [-5.12, 3.84, 17.97], [-5.1, 1.24, 18.01], [-3.81, 1.27, 18.94], [-6.39, 1.28, 18.92], [-6.27, 2.54, 19.75], [-3.91, 2.56, 19.72], [-5.08, 2.45, 20.6], [-7.66, 2.55, 6.81], [-5.11, -1.27, 7.19], [-7.66, 3.82, 7.19], [-6.38, -1.28, 8.1], [-8.93, 3.83, 8.1], [-8.92, 5.11, 9.0], [-6.4, 5.11, 9.0], [-7.66, 2.55, 9.91], [-7.66, 5.11, 9.91], [-5.11, -1.28, 10.8], [-7.66, 3.83, 10.8], [-6.38, -1.28, 11.7], [-8.94, 3.83, 11.7], [-8.94, 5.11, 12.61], [-6.38, 5.11, 12.61], [-7.66, 2.55, 13.51], [-7.66, 5.11, 13.51], [-5.11, -1.28, 14.41], [-7.66, 3.83, 14.41], [-6.38, 3.83, 15.31], [-8.94, 3.83, 15.31], [-8.94, 5.11, 16.22], [-6.38, 5.11, 16.22], [-7.67, 2.56, 17.12], [-7.66, 5.11, 17.15], [-5.09, -1.26, 18.06], [-7.68, 3.82, 18.06], [-6.36, 3.8, 18.92], [-8.99, 3.83, 19.02], [-8.83, 5.14, 19.91], [-6.39, 5.09, 19.83], [-7.58, 4.88, 20.61], [-0.0, 0.0, 6.81], [-7.66, 1.29, 7.19], [-7.66, -1.28, 7.19], [-1.28, 3.83, 8.1], [-1.28, 1.28, 8.1], [-1.26, 2.55, 9.0], [-6.4, -0.0, 9.0], [-10.21, 5.11, 9.91], [-7.66, 0.0, 9.91], [-7.66, 1.28, 10.8], [-7.66, -1.28, 10.8], [-1.28, 3.83, 11.7], [-1.28, 1.28, 11.7], [-1.28, 2.55, 12.61], [-6.38, 0.0, 12.61], [-7.66, -2.55, 13.51], [-7.66, 0.0, 13.51], [-7.66, 1.28, 14.41], [-7.66, -1.28, 14.41], [-6.38, -1.28, 15.31], [-1.28, 1.28, 15.31], [-1.28, 2.55, 16.22], [-6.38, 0.0, 16.22], [-10.2, 5.1, 17.12], [-7.65, -0.0, 17.12], [-7.68, 1.31, 18.01], [-7.63, -1.29, 18.0], [-6.36, -1.27, 18.99], [-1.23, 1.28, 18.9], [-1.21, 2.55, 19.74], [-6.52, 0.03, 19.79], [-7.72, 0.18, 20.64], [-2.56, 2.55, 6.81], [-2.55, 6.39, 7.19], [-2.55, 3.82, 7.19], [-3.83, 6.38, 8.1], [-3.83, 3.83, 8.1], [-3.82, 5.11, 9.0], [-8.95, 2.55, 9.0], [-2.55, 2.55, 9.91], [-2.55, 5.11, 9.91], [-2.55, 6.38, 10.8], [-2.55, 3.83, 10.8], [-3.83, 6.38, 11.7], [-3.83, 3.83, 11.7], [-3.83, 5.11, 12.61], [-8.94, 2.55, 12.61], [-2.55, 2.55, 13.51], [-2.55, 5.11, 13.51], [-2.55, 6.38, 14.41], [-2.55, 3.83, 14.41], [-1.28, 3.83, 15.31], [-3.83, 3.83, 15.31], [-3.83, 5.11, 16.22], [-8.94, 2.55, 16.22], [-2.55, 2.55, 17.12], [-2.55, 5.11, 17.12], [-2.55, 6.38, 18.03], [-2.56, 3.83, 18.01], [-1.3, 3.83, 18.94], [-3.88, 3.82, 18.88], [-3.92, 5.1, 19.77], [-9.12, 2.55, 19.95], [-2.8, 4.86, 20.58], [-5.11, 5.11, 6.81], [-2.55, 1.29, 7.19], [-5.11, 6.38, 7.19], [-3.83, 1.28, 8.1], [-3.83, -1.28, 8.1], [-3.82, -0.0, 9.0], [-1.29, -0.0, 9.0], [-5.11, 5.11, 9.91], [-2.55, 0.0, 9.91], [-2.55, 1.28, 10.8], [-5.11, 6.38, 10.8], [-3.83, 1.28, 11.7], [-3.83, -1.28, 11.7], [-3.83, 0.0, 12.61], [-1.28, 0.0, 12.61], [-5.11, 5.11, 13.51], [-2.55, 0.0, 13.51], [-2.55, 1.28, 14.41], [-5.11, 6.38, 14.41], [-3.83, 6.38, 15.31], [-3.83, -1.28, 15.31], [-3.83, 0.0, 16.22], [-1.28, 0.0, 16.22], [-5.11, 5.11, 17.11], [-2.56, 0.0, 17.12], [-2.55, 1.28, 18.01], [-5.11, 6.39, 18.02], [-3.84, 6.39, 18.92], [-6.34, 6.39, 18.99], [-3.7, -0.0, 19.93], [-1.23, 0.0, 19.75], [-2.35, 0.24, 20.55], [-2.67, 2.74, 31.73], [-3.96, 6.59, 31.7], [-3.78, 0.41, 31.63], [-8.05, -1.01, 31.63], [-5.34, 3.65, 31.63], [-8.73, 2.52, 31.63], [-7.72, 5.12, 31.56], [-6.45, 1.32, 31.54], [-5.78, -0.71, 29.96], [-5.62, 5.94, 29.95], [-9.89, 4.52, 29.95], [-3.21, 4.37, 29.93], [-7.76, -1.15, 29.73], [-9.03, 2.68, 29.73], [-5.2, 3.96, 29.73], [-3.93, 0.13, 29.73], [-7.19, 3.54, 29.54], [-4.79, 1.97, 29.51], [-8.18, 0.84, 29.51], [-2.08, 0.96, 29.51], [-3.96, 6.59, 27.93], [-2.69, 2.79, 27.9], [-5.06, 4.27, 27.83], [-9.33, 2.84, 27.83], [-4.08, -0.16, 27.83], [-7.47, -1.29, 27.83], [-6.45, 1.32, 27.76], [-7.74, 5.17, 27.73], [-7.09, 3.29, 26.14], [-4.51, 2.09, 26.14], [-8.45, 0.74, 26.15], [-2.0, 0.7, 26.17], [-9.01, 2.66, 25.87], [-7.77, -1.14, 25.88], [-3.94, 0.17, 25.9], [-5.17, 3.98, 25.87], [-5.86, -0.46, 25.68], [-5.89, 5.87, 25.75], [-9.61, 4.62, 25.71], [-3.27, 4.64, 25.57], [-2.72, 2.76, 23.78], [-4.03, 6.71, 24.16], [-3.83, 0.57, 23.99], [-8.22, -1.02, 23.95], [-5.34, 3.7, 23.86], [-8.57, 2.48, 23.99], [-7.66, 5.07, 24.1], [-6.39, 1.33, 23.91], [-5.81, -0.85, 22.48], [-5.73, 6.08, 22.56], [-9.86, 4.33, 22.51], [-3.0, 4.31, 21.84], [-7.58, -1.48, 22.12], [-8.83, 2.76, 22.05], [-5.23, 4.32, 21.94], [-4.14, 0.01, 22.07], [-7.32, 4.16, 21.77], [-5.0, 2.01, 21.88], [-7.84, 0.8, 21.86], [-2.24, 0.81, 21.79]], "largest_force_eV_per_A": 0.135}, "notes_on_the_results": {"warnings": ["BN's bare levels, and so the dipole, are those of its partly filled plane, and may be far from a real surface's. So may the line-up, where the crystals hardly bond."]}, "run_times": ["structure search with the learned potential PET-MAD and D3 (220 atoms): 926 s on 16 vCPUs (AMD EPYC).", "r²SCAN+rVV10 potentials and edges of a bulk crystal in our DFT code (2 atoms): 5 s on 16 vCPUs (AMD EPYC).", "HSE06 band edges of a bulk crystal in our DFT code (2 atoms): 6 s on 16 vCPUs (AMD EPYC).", "r²SCAN+rVV10 relaxation of a slab in our DFT code, 7 runs (60 to 220 atoms): 100 to 2,541 s each on 16 vCPUs (AMD EPYC, Intel Xeon).", "r²SCAN+rVV10 single point of a slab in our DFT code, 2 runs (220 atoms): 322 to 343 s each on 60 vCPUs (AMD EPYC, Intel Xeon).", "r²SCAN+rVV10 single point of a slab in our DFT code, 2 runs (60 to 160 atoms): 62 to 89 s each on 16 vCPUs (AMD EPYC).", "r²SCAN+rVV10 single point of a slab in our DFT code (60 atoms): 404 s on 16 vCPUs (AMD EPYC)."]}